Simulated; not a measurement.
{"formula": "Nb3Mo4", "space_group": "I4/mmm", "property": "Bader charges", "method": {"name": "r²SCAN, with Bader's analysis of the density", "program": "our DFT code", "known_error": "In our tests on over 100 crystals, our DFT code's and VASP's mean charges of an element differed by 0.01 e in the median, and by about 0.3 e at most, in perchlorates, where our DFT code's match a calculation with all the electrons."}, "notes": ["Sites are numbered by element in the order of the structure's list, and are given only where an element's atoms differ by 0.05 e or more.", "A Bader charge is not an oxidation state: in a salt it's usually smaller, and in an alloy it also counts how the atoms share the space.", "Our own script averages the atoms' charges, and gives any maximum of the density on a bond between two like atoms of a non-metal or metalloid to those atoms.", "Electrons between the atoms, as in an electride, count as an atom's unless the density has a maximum there."], "caution": "The crystal's structure or ground state is in some doubt; see the notes after the results.", "structure": {"cell": {"a": 3.206, "c": 22.523}, "sites": [["Nb", "2a", 0, 0, 0], ["Nb", "4e", 0, 0, 0.1427], ["Mo", "4e", 0, 0, 0.2834], ["Mo", "4e", 0, 0, 0.4279]], "relaxed_in": "r²SCAN", "starting_structure": "a guess, made by putting other elements into another crystal's structure, and relaxing or resizing it with learned potentials"}, "values": {"mean_charges_e": {"Nb": 0.59, "Mo": -0.44}, "charges_of_unlike_sites_e": {"Mo1": -0.29, "Mo2": -0.59}, "mean_basin_volumes_Å3": {"Nb": 15.0, "Mo": 17.7}}, "ground_state": {"method": "r²SCAN", "program": "our DFT code", "energy_above_hull_meV_per_atom": 2, "magnetic_order": "none"}, "notes_on_the_results": {"notes": ["The remaining notes are on the crystal's structure and ground state.", "Learned potentials relaxed some other structures of this formula and put them higher, and DFT didn't calculate them, so one may still be lower."]}, "run_times": {"this_property": ["Our DFT code, r²SCAN single point with Bader charges (7 atoms, 1,125 k-points): 27 s on 4 vCPUs (AMD EPYC)."]}}